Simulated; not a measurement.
{"series": "Cu clusters on bare θ-TaN(0001), ending in Ta", "what_changes": "the number of atoms", "about": "These values are gathered from the members' own records, and the series may have further members that aren't given here. A pair of members is compared in the methods that have both. The methods disagree on it if two put it in opposite orders, each by more than any stated margin, and it's otherwise too close to tell if one is within that margin. Signs are counted likewise. A percentage is null where the mean size is within the margin. Agreement between methods doesn't show that they're right.", "quantities": [{"quantity": "binding of the last atom, against a lone adatom, in eV", "methods_and_checks": ["Slab DFT in our DFT code, on the lowest flat and heaped clusters that a search with learned potentials and DFT found. Each semilocal method relaxed those, and any hybrid's or VASP's values are single points. A positive binding is a gain. One that breaks or much stretches a bond of the slab counts as reacted, and is used only where no other was found, or where most clusters react. A cluster is heaped if an atom sits on top of others, or stands over 1.2 Å above one and clearly further from the slab, so an upright one counts. Any other is called flat, and can be tilted, puckered or even three-dimensional. Either may be a saddle. This method missed our own marks against measurements. In r²SCAN+rVV10, dimers' binding on metals had a median error of 47% (0.09 eV; always guessing the measured median gives 34%), too strong in 6 of 14, with the right sign in 10 of 11 changes over 0.1 eV. Lone atoms' binding, nearly all on metals, had a median error of 26% (0.53 eV; always guessing the measured median gives 15%), too strong in 21 of 26, with the right sign in 48 of 62 changes over 0.1 eV. Whether the flat cluster of six is the lower gave the observed wetting in 50 of 59 pairs, and wrongly said 'wets' in 9 and 'does not wet' in 0, while guessing that metals alone are wetted gets 50. No nitride, silica or passivated face was among these. The search can miss a form's lowest cluster, and the slab, its mesh or a sheet's cell can be too small. A search of twice the effort from another seed, on 25 random pairs whose surface mostly stays intact, ended over 0.1 eV lower for 8 of 129 structures and as much higher for 1 (by at most 1.2 eV, or 11% of that one's binding against free atoms). It found 6 forms that the first hadn't, and missed 3. With a denser mesh (and a metal one layer thicker) or a wider sheet, the binding per atom of 12 clusters of four against free atoms moved by at most 0.09 eV (2%). Heaped less flat moved by at most 0.11 eV (10% of its mean size), but for one case whose new search missed the lowest heap, by 2.0 eV."], "members": [{"member": "2 atoms", "note": "Its own record lists doubts.", "PBEsol": 0.14, "RPBE": 0.06}, {"member": "3 atoms", "note": "Its own record lists doubts.", "RPBE": 0.17}, {"member": "4 atoms", "note": "Its own record lists doubts.", "PBEsol": 0.31, "RPBE": 0.16}, {"member": "5 atoms", "note": "Its own record lists doubts.", "RPBE": 0.18}, {"member": "6 atoms", "note": "Its own record lists doubts.", "RPBE": 0.17}]}, {"quantity": "energy per atom over the bulk metal, in eV", "methods_and_checks": ["Slab DFT in our DFT code, on the lowest flat and heaped clusters that a search with learned potentials and DFT found. Each semilocal method relaxed those, and any hybrid's or VASP's values are single points. A positive binding is a gain. One that breaks or much stretches a bond of the slab counts as reacted, and is used only where no other was found, or where most clusters react. A cluster is heaped if an atom sits on top of others, or stands over 1.2 Å above one and clearly further from the slab, so an upright one counts. Any other is called flat, and can be tilted, puckered or even three-dimensional. Either may be a saddle. This method missed our own marks against measurements. In r²SCAN+rVV10, dimers' binding on metals had a median error of 47% (0.09 eV; always guessing the measured median gives 34%), too strong in 6 of 14, with the right sign in 10 of 11 changes over 0.1 eV. Lone atoms' binding, nearly all on metals, had a median error of 26% (0.53 eV; always guessing the measured median gives 15%), too strong in 21 of 26, with the right sign in 48 of 62 changes over 0.1 eV. Whether the flat cluster of six is the lower gave the observed wetting in 50 of 59 pairs, and wrongly said 'wets' in 9 and 'does not wet' in 0, while guessing that metals alone are wetted gets 50. No nitride, silica or passivated face was among these. The search can miss a form's lowest cluster, and the slab, its mesh or a sheet's cell can be too small. A search of twice the effort from another seed, on 25 random pairs whose surface mostly stays intact, ended over 0.1 eV lower for 8 of 129 structures and as much higher for 1 (by at most 1.2 eV, or 11% of that one's binding against free atoms). It found 6 forms that the first hadn't, and missed 3. With a denser mesh (and a metal one layer thicker) or a wider sheet, the binding per atom of 12 clusters of four against free atoms moved by at most 0.09 eV (2%). Heaped less flat moved by at most 0.11 eV (10% of its mean size), but for one case whose new search missed the lowest heap, by 2.0 eV."], "members": [{"member": "2 atoms", "note": "Its own record lists doubts.", "PBEsol": -0.08, "r²SCAN+rVV10": -0.08, "RPBE": -0.29}, {"member": "3 atoms", "note": "Its own record lists doubts.", "PBEsol": -0.17, "r²SCAN+rVV10": -0.15, "RPBE": -0.33}, {"member": "4 atoms", "note": "Its own record lists doubts.", "PBEsol": -0.21, "r²SCAN+rVV10": -0.19, "RPBE": -0.35}, {"member": "5 atoms", "note": "Its own record lists doubts.", "PBEsol": -0.24, "r²SCAN+rVV10": -0.23, "RPBE": -0.37}, {"member": "6 atoms", "note": "Its own record lists doubts.", "PBEsol": -0.25, "r²SCAN+rVV10": -0.25, "RPBE": -0.38}], "agreement": {"margin": 0.04, "all methods": {"on_each_member's_sign": {"agree": 5, "disagree": 0}, "on_each_pair's_order": {"agree": 4, "disagree": 0, "too_close_to_tell": 6}}, "r²SCAN+rVV10 against PBEsol": {"on_each_member's_sign": {"agree": 5, "disagree": 0}, "on_each_pair's_order": {"agree": 6, "disagree": 0, "too_close_to_tell": 4}, "mean_difference": 0.01, "mean_absolute_difference_as_percent_of_the_mean_size": 5.3, "mean_absolute_difference_in_changes_between_members_as_percent_of_their_mean_size": 14.6}, "RPBE against PBEsol": {"on_each_member's_sign": {"agree": 5, "disagree": 0}, "on_each_pair's_order": {"agree": 4, "disagree": 0, "too_close_to_tell": 6}, "mean_difference": -0.154, "mean_absolute_difference_as_percent_of_the_mean_size": 81.1, "mean_absolute_difference_in_changes_between_members_as_percent_of_their_mean_size": 46.3}}}, {"quantity": "heaped less flat, for the whole cluster (positive if flat is lower), in eV", "methods_and_checks": ["Slab DFT in our DFT code, on the lowest flat and heaped clusters that a search with learned potentials and DFT found. Each semilocal method relaxed those, and any hybrid's or VASP's values are single points. A positive binding is a gain. One that breaks or much stretches a bond of the slab counts as reacted, and is used only where no other was found, or where most clusters react. A cluster is heaped if an atom sits on top of others, or stands over 1.2 Å above one and clearly further from the slab, so an upright one counts. Any other is called flat, and can be tilted, puckered or even three-dimensional. Either may be a saddle. This method missed our own marks against measurements. In r²SCAN+rVV10, dimers' binding on metals had a median error of 47% (0.09 eV; always guessing the measured median gives 34%), too strong in 6 of 14, with the right sign in 10 of 11 changes over 0.1 eV. Lone atoms' binding, nearly all on metals, had a median error of 26% (0.53 eV; always guessing the measured median gives 15%), too strong in 21 of 26, with the right sign in 48 of 62 changes over 0.1 eV. Whether the flat cluster of six is the lower gave the observed wetting in 50 of 59 pairs, and wrongly said 'wets' in 9 and 'does not wet' in 0, while guessing that metals alone are wetted gets 50. No nitride, silica or passivated face was among these. The search can miss a form's lowest cluster, and the slab, its mesh or a sheet's cell can be too small. A search of twice the effort from another seed, on 25 random pairs whose surface mostly stays intact, ended over 0.1 eV lower for 8 of 129 structures and as much higher for 1 (by at most 1.2 eV, or 11% of that one's binding against free atoms). It found 6 forms that the first hadn't, and missed 3. With a denser mesh (and a metal one layer thicker) or a wider sheet, the binding per atom of 12 clusters of four against free atoms moved by at most 0.09 eV (2%). Heaped less flat moved by at most 0.11 eV (10% of its mean size), but for one case whose new search missed the lowest heap, by 2.0 eV."], "members": [{"member": "4 atoms", "note": "Its own record lists doubts.", "PBEsol": 1.44, "r²SCAN+rVV10": 1.45, "RPBE": 1.15}, {"member": "5 atoms", "note": "Its own record lists doubts.", "PBEsol": 1.41, "r²SCAN+rVV10": 1.5, "RPBE": 1.15}, {"member": "6 atoms", "note": "Its own record lists doubts.", "PBEsol": 1.35, "r²SCAN+rVV10": 1.47, "RPBE": 1.12}], "agreement": {"margin": 0.05, "all methods": {"on_each_member's_sign": {"agree": 3, "disagree": 0}, "on_each_pair's_order": {"agree": 0, "disagree": 0, "too_close_to_tell": 3}}, "r²SCAN+rVV10 against PBEsol": {"on_each_member's_sign": {"agree": 3, "disagree": 0}, "on_each_pair's_order": {"agree": 0, "disagree": 0, "too_close_to_tell": 3}, "mean_difference": 0.0733, "mean_absolute_difference_as_percent_of_the_mean_size": 5.2, "mean_absolute_difference_in_changes_between_members_as_percent_of_their_mean_size": 122.2}, "RPBE against PBEsol": {"on_each_member's_sign": {"agree": 3, "disagree": 0}, "on_each_pair's_order": {"agree": 0, "disagree": 0, "too_close_to_tell": 3}, "mean_absolute_difference_as_percent_of_the_mean_size": 18.6, "mean_absolute_difference_in_changes_between_members_as_percent_of_their_mean_size": 66.7}}}]}